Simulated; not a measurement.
{"reaction": "MoO2Br2 + SiCl(CH3)3 → MoO(Si(CH3)3(O))Br2Cl", "what": "Addition in the gas: the Si–Cl bond of SiCl(CH3)3 adds across Mo=O, with Cl going to Mo.", "abbreviations": {"Si(CH3)3(O)": "trimethylsiloxide, bound by O"}, "about": "One reaction of two uncharged molecules in the gas. The first is a precursor for atomic layer or chemical vapour deposition, a fragment of one or the product of its earlier exchanges, and the other a co-reactant, etchant, by-product or radical that it may meet. Such reactions run where doses overlap, and are only analogues of those on a surface. The reaction was listed by rule, so the same pair may react faster in another way, and its molecules may never have been made. Each is taken as a monomer, though some, such as BH3 and many of Al's, dimerise. Formulas show which atoms are joined, and no multiple bonds.", "method": {"program": "PySCF 2.15.1, in Gaussian basis sets with density fitting. Elements beyond Kr have scalar-relativistic core potentials, and lighter ones no relativity.", "search": "The learned potential OrbMol-v2 searched each molecule's shapes, conformers and spins. It sought the path from random guesses with the bonds half made, and by drawing the free molecules together, and followed each saddle down on both sides. Isomers of one complex are taken to interconvert freely.", "structures": "The lowest few forms of each molecule and the lowest path's saddles were relaxed in ωB97X-D3(BJ), in def2-TZVP with def2-SVP on C and H. So were that path's intermediates, and the reactants' complex and the deepest one where the potential binds them by over 34 kJ/mol, in one whole spin. That functional also gave the harmonic vibrations (by finite differences), the dipoles, the Mayer bond orders and the Hirshfeld charges, whose free atoms are spherical, spin-restricted Hartree–Fock ones.", "energies": "Single points on those structures in def2-TZVPD, with no counterpoise correction. ωB97M-V is the main method, and each molecule has the spin that is lowest in it. Open shells are unrestricted, and so is a singlet saddle, pair's complex or molecule with a partly filled d shell, where ωB97X-D3(BJ) finds that lower. Those states were tested for stability only in that functional, from which the others start. The d⁰ molecules of Cr, Ru and Os were tested too, unless a doubt says otherwise, but are taken as open shells only where all four functionals prefer that by 8 kJ/mol or more, since exact exchange favours it. Other singlet molecules are restricted and untested. r²SCAN has no exact exchange, and usually puts barriers too low. Spin–orbit coupling is left out, but for the levels of free O, OH and halogen atoms, which are from separate first-order PBE0 runs in our DFT code.", "thermal_terms": "Ideal gases at 1 bar, of rigid rotors with unscaled harmonic vibrations, each in one conformer. The entropy of modes under about 100 cm⁻¹ is damped by Grimme's formula. All the methods share these terms.", "rates": "Transition-state theory from the free reactants over each saddle, with Eckart's tunnelling. That is in series with their meeting, as hard spheres 5 Å across, and with the products' parting, by detailed balance with such a meeting (or for a single product, with its falling apart at kT/h). They're forward rates, in the limit of high pressure, with any complex in a steady state. An error of 10 kJ/mol changes one eightfold at 300 °C. The shared entropies' error can be tenfold too, and isn't in the spread."}, "known_errors": ["Against measurements on small molecules, ωB97M-V missed three of our five marks. Its reaction enthalpies are off by 7 kJ/mol on average (8%) in 27 cases with no transition metal, which passed, and by 20 (24%) in 14 with one, which missed. Its 16 rates of abstraction are off threefold on average, which passed. Its 12 other rates are off twentyfold, and their changes between like cases by 106%, which missed. The worst are its only two of transition metals: Ti(NMe2)4 with NH3 is ten million times too slow, for no known reason, and Fe(CO)4 with H2, which changes spin, 20,000 times too fast. Its 20 activation energies are off by 7 kJ/mol (42%), which missed. In that order CCSD(T), which lacks that Ti case, is off by 6%, 16%, elevenfold, eightfold and 21%. Four more cases have no calculated rate. Nearly all the rates are of silanes and germanes, and none is of Mo, W, Ru, Rh or Ir, nor of an exchange between centres, a silylation, an addition to an oxo or a transfer of O.", "In 47 random cases with a rate, most of them small, a separate search from other random starts gave one over ten times higher in 1 (2%), by 300,000 times, and over ten times lower in 2.", "DFT refines only the potential's lowest saddle for a stage, unless that fails. "], "molecules": {"MoO2Br2": {"spin": "singlet", "charges_e": ["Mo +0.83"], "dipole_D": 1.25, "symmetry_number": 2}, "SiCl(CH3)3": {"spin": "singlet", "reacting_bonds": ["Si–Cl 2.08 Å, order 1.09"], "charges_e": ["Si +0.39"], "dipole_D": 2.32, "symmetry_number": 3}, "MoO(Si(CH3)3(O))Br2Cl": {"spin": "singlet", "reacting_bonds": ["Mo–Cl 2.29 Å, order 1.07", "Si–O 1.72 Å, order 0.81"], "charges_e": ["Mo +0.83", "Si +0.44"], "dipole_D": 4.77, "symmetry_number": 1}}, "the_parted_bond_in_the_product": "Si–Cl 4.89 Å, order 0.00", "reaction_enthalpy_at_298_K_kJ_mol": {"ωB97M-V": -26.5, "PW6B95-D3(BJ)": -35.6, "PBE0-D3(BJ)": -33.1, "r²SCAN-D4": -33.7, "range": "9.1 kJ/mol, 28% of their mean size", "signs": "agree"}, "of_which_zero_point_kJ_mol": 3.7, "reaction_entropy_at_298_K_J_mol_K": -172.9, "ωB97M-V_reaction_free_energy_at_1_bar_kJ_mol": {"100 °C": 39.1, "200 °C": 57.9, "300 °C": 76.7, "400 °C": 95.4}, "paths": [{"whole_spin": "singlet", "tries": 128, "path": "The lowest found. A lower one may exist.", "stages": [{"saddle_between": "the reactants' complex and the product, by descents on the potential, whose saddle is like this one", "imaginary_mode_cm-1": "191i", "enthalpy_over_the_free_reactants_at_298_K_kJ_mol": {"ωB97M-V": 87.8, "PW6B95-D3(BJ)": 79.0, "PBE0-D3(BJ)": 82.3, "r²SCAN-D4": 81.3, "range": "8.8 kJ/mol, 11% of their mean size", "signs": "agree"}, "of_which_zero_point_kJ_mol": 2.8, "entropy_at_298_K_J_mol_K": -179.8, "parting": ["Si–Cl 2.47 Å, order 0.48"], "forming": ["Mo–Cl 2.48 Å, order 0.65", "Si–O 1.98 Å, order 0.48"], "charge_on_the_first_reactants_atoms_e": -0.07, "structure_Å": "Mo 0.00 0.00 0.00; Br -1.91 1.28 -0.68; Br -0.89 -2.03 -1.02; O 1.26 1.14 -0.33; O -0.14 -0.13 1.63; C 4.79 -0.14 -0.48; H 5.65 0.55 -0.46; H 4.80 -0.65 -1.46; H 4.92 -0.89 0.30; Si 3.23 0.89 -0.24; C 3.24 1.50 1.51; H 4.27 1.73 1.82; H 2.62 2.40 1.63; H 2.86 0.73 2.19; C 3.33 2.13 -1.63; H 4.37 2.47 -1.76; H 2.68 3.00 -1.46; H 3.02 1.66 -2.58; Cl 2.10 -1.31 -0.22"}]}], "rates": {"°C": [100, 200, 300, 400], "log10_rate_constant_cm3_per_molecule_and_s": {"ωB97M-V": [-28.2, -25.6, -23.8, -22.6], "PW6B95-D3(BJ)": [-27.0, -24.6, -23.0, -21.9], "PBE0-D3(BJ)": [-27.4, -24.9, -23.3, -22.1], "r²SCAN-D4": [-27.3, -24.8, -23.2, -22.1], "range": [1.2, 1.0, 0.8, 0.7]}, "ωB97M-V_log10_chance_per_collision": [-18.6, -16.0, -14.3, -13.1], "ωB97M-V_limited_at_300_°C_by": "a saddle", "ωB97M-V_tunnelling_factor_at_the_highest_saddle": [1.0, 1.0, 1.0, 1.0]}, "doubts": ["A single product has to lose its energy in collisions, so at a reactor's low pressure the rate can be far lower, or the product may fall apart in another way."], "run_times": ["search over shapes, conformers and spins, with the learned potential OrbMol-v2, 3 runs (5 to 19 atoms): 17 to 86 s each on 4 vCPUs (AMD EPYC, Intel Xeon).", "ωB97X-D3(BJ) relaxations and vibrations, and single points in four functionals, in PySCF, 2 runs (5 to 14 atoms): 279 to 280 s each on 8 vCPUs (AMD EPYC, Intel Xeon).", "ωB97X-D3(BJ) relaxations and vibrations, and single points in four functionals, in PySCF (19 atoms): 6,541 s on 16 vCPUs (AMD EPYC).", "search for a reaction's path, with the learned potential OrbMol-v2, 2 runs (19 atoms): 371 to 566 s each on 16 vCPUs (AMD EPYC, Intel Xeon).", "ωB97X-D3(BJ) saddle search and vibrations, and single points in four functionals, in PySCF (19 atoms): 2,465 s on 16 vCPUs (AMD EPYC)."]}